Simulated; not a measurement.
{"series": "added HX (6.0 per nm², or 1/2 for each (1×1) cell of the unreconstructed face), on AlN(0001), with NH₂ on three in four of the top Al atoms and NH₃ on the rest", "what_changes": "the halogen X", "about": "These values are gathered from the members' own records, and the series may have further members that aren't given here. A pair of members is compared in the methods that have both. The methods disagree on it if two put it in opposite orders, each by more than any stated margin, and it's otherwise too close to tell if one is within that margin. Signs are counted likewise. A percentage is null where the mean size is within the margin. Agreement between methods doesn't show that they're right.", "quantities": [{"quantity": "the mean energy of HX(g) → HX(surface, split or whole), in eV", "methods_and_checks": ["r²SCAN+rVV10, on the lowest structures that a search on learned potentials and DFT's relaxations found. A mean or a change counts from the starting surface. RPBE, rev-vdW-DF2 and HSE06 are single points on the r²SCAN+rVV10 structures and lattice, and of those only rev-vdW-DF2 has dispersion. The cell keeps the untreated lattice, so a modified layer can be strained. Energies have no zero-point, thermal or spin–orbit terms, and none is a barrier. These values haven't been checked against measurements."], "members": [{"member": "F", "note": "Back bonds broken in the cell: 3. Added atoms that lie beneath a neighbour, other than H on N, O or a halogen: 0. Atoms other than H, N, O, S and halogens that lie over 1.2 Å from the starting places that they best match: 1 Al (up to 4.8 Å; 1 lifted by over 1.5 Å, and at most 3.1). Still whole: 0 of the 6 HF. New bonds to the starting surface's terminal groups aren't counted, though those can take part. Formed, and still on the surface: 4 NH₃.", "r²SCAN+rVV10": -1.94, "RPBE": -1.69, "rev-vdW-DF2": -1.8, "HSE06": -1.76}, {"member": "Cl", "note": "Back bonds broken in the cell: 9. Added atoms that lie beneath a neighbour, other than H on N, O or a halogen: 0. Atoms other than H, N, O, S and halogens that lie over 1.2 Å from the starting places that they best match: 3 Al (up to 4.5 Å; 3 lifted by over 1.5 Å, and at most 2.7). Still whole: 0 of the 6 HCl. New bonds to the starting surface's terminal groups aren't counted, though those can take part.", "r²SCAN+rVV10": -1.58, "RPBE": -1.08, "rev-vdW-DF2": -1.46, "HSE06": -1.34}], "agreement": {"margin": 0.03, "all methods": {"on_each_member's_sign": {"agree": 2, "disagree": 0}, "on_each_pair's_order": {"agree": 1, "disagree": 0}}, "RPBE against r²SCAN+rVV10": {"on_each_member's_sign": {"agree": 2, "disagree": 0}, "on_each_pair's_order": {"agree": 1, "disagree": 0}, "mean_difference": 0.375, "mean_absolute_difference_as_percent_of_the_mean_size": 21.3, "mean_absolute_difference_in_changes_between_members_as_percent_of_their_mean_size": 69.4}, "rev-vdW-DF2 against r²SCAN+rVV10": {"on_each_member's_sign": {"agree": 2, "disagree": 0}, "on_each_pair's_order": {"agree": 1, "disagree": 0}, "mean_difference": 0.13, "mean_absolute_difference_as_percent_of_the_mean_size": 7.4, "mean_absolute_difference_in_changes_between_members_as_percent_of_their_mean_size": 5.6}, "HSE06 against r²SCAN+rVV10": {"on_each_member's_sign": {"agree": 2, "disagree": 0}, "on_each_pair's_order": {"agree": 1, "disagree": 0}, "mean_difference": 0.21, "mean_absolute_difference_as_percent_of_the_mean_size": 11.9, "mean_absolute_difference_in_changes_between_members_as_percent_of_their_mean_size": 16.7}}}, {"quantity": "the rise of the vacuum level over the slab's inside, in eV", "methods_and_checks": ["r²SCAN+rVV10, on the lowest structures that a search on learned potentials and DFT's relaxations found. A mean or a change counts from the starting surface. RPBE, rev-vdW-DF2 and HSE06 are single points on the r²SCAN+rVV10 structures and lattice, and of those only rev-vdW-DF2 has dispersion. The cell keeps the untreated lattice, so a modified layer can be strained. Energies have no zero-point, thermal or spin–orbit terms, and none is a barrier. These values haven't been checked against measurements. A rebuilt layer's shift of levels depends on the structure that its search ended in, which all the methods share. In 76 such layers a second search moved it by a mean 22% (0.24 eV) in r²SCAN+rVV10, and by up to 2 eV, with a change of sign. It moved 78 plain overlayers' shifts by a mean 4%, and seven of those by 0.05 to 0.5 eV."], "members": [{"member": "F", "r²SCAN+rVV10": -0.13, "RPBE": -0.13, "rev-vdW-DF2": -0.13, "HSE06": -0.08}, {"member": "Cl", "r²SCAN+rVV10": 1.63, "RPBE": 1.65, "rev-vdW-DF2": 1.58, "HSE06": 1.7}], "agreement": {"margin": 0.03, "all methods": {"on_each_member's_sign": {"agree": 2, "disagree": 0}, "on_each_pair's_order": {"agree": 1, "disagree": 0}}, "RPBE against r²SCAN+rVV10": {"on_each_member's_sign": {"agree": 2, "disagree": 0}, "on_each_pair's_order": {"agree": 1, "disagree": 0}, "mean_difference": 0.01, "mean_absolute_difference_as_percent_of_the_mean_size": 1.1, "mean_absolute_difference_in_changes_between_members_as_percent_of_their_mean_size": 1.1}, "rev-vdW-DF2 against r²SCAN+rVV10": {"on_each_member's_sign": {"agree": 2, "disagree": 0}, "on_each_pair's_order": {"agree": 1, "disagree": 0}, "mean_difference": -0.025, "mean_absolute_difference_as_percent_of_the_mean_size": 2.8, "mean_absolute_difference_in_changes_between_members_as_percent_of_their_mean_size": 2.8}, "HSE06 against r²SCAN+rVV10": {"on_each_member's_sign": {"agree": 2, "disagree": 0}, "on_each_pair's_order": {"agree": 1, "disagree": 0}, "mean_difference": 0.06, "mean_absolute_difference_as_percent_of_the_mean_size": 6.8, "mean_absolute_difference_in_changes_between_members_as_percent_of_their_mean_size": 1.1}}}, {"quantity": "the energy to take off AlX₃(g), in eV", "methods_and_checks": ["r²SCAN+rVV10. Each value is one local removal from the lowest structure that a search found, with ligands from within 5 Å. What stays behind was only relaxed, so a value is an upper bound, and can jump by several eV between members with the atom that was within reach and how well its hole heals. All the methods share those structures, so their agreement doesn't make such a jump a trend in etching. None has been checked against a measurement. RPBE, rev-vdW-DF2 and HSE06 are single points on the r²SCAN+rVV10 structures and lattice, and of those only rev-vdW-DF2 has dispersion. The cell keeps the untreated lattice, so a modified layer can be strained. Energies have no zero-point, thermal or spin–orbit terms, and none is a barrier."], "members": [{"member": "F", "note": "Bonds cut: 6 Al–N and 3 Al–F. It had none of its 3 ligands, and took 3 from other atoms.", "r²SCAN+rVV10": 4.73, "RPBE": 3.22, "rev-vdW-DF2": 4.23, "HSE06": 4.07}, {"member": "Cl", "note": "Bonds cut: 4 Al–N. It had none of its 3 ligands, and took 3 from other atoms.", "r²SCAN+rVV10": 3.91, "RPBE": 1.17, "rev-vdW-DF2": 3.52, "HSE06": 2.66}], "agreement": {"margin": 0.03, "all methods": {"on_each_member's_sign": {"agree": 2, "disagree": 0}, "on_each_pair's_order": {"agree": 1, "disagree": 0}}, "RPBE against r²SCAN+rVV10": {"on_each_member's_sign": {"agree": 2, "disagree": 0}, "on_each_pair's_order": {"agree": 1, "disagree": 0}, "mean_difference": -2.12, "mean_absolute_difference_as_percent_of_the_mean_size": 49.2, "mean_absolute_difference_in_changes_between_members_as_percent_of_their_mean_size": 150.0}, "rev-vdW-DF2 against r²SCAN+rVV10": {"on_each_member's_sign": {"agree": 2, "disagree": 0}, "on_each_pair's_order": {"agree": 1, "disagree": 0}, "mean_difference": -0.445, "mean_absolute_difference_as_percent_of_the_mean_size": 10.3, "mean_absolute_difference_in_changes_between_members_as_percent_of_their_mean_size": 13.4}, "HSE06 against r²SCAN+rVV10": {"on_each_member's_sign": {"agree": 2, "disagree": 0}, "on_each_pair's_order": {"agree": 1, "disagree": 0}, "mean_difference": -0.955, "mean_absolute_difference_as_percent_of_the_mean_size": 22.1, "mean_absolute_difference_in_changes_between_members_as_percent_of_their_mean_size": 72.0}}}, {"quantity": "the energy to take off NH₃(g), in eV", "methods_and_checks": ["r²SCAN+rVV10. Each value is one local removal from the lowest structure that a search found, with ligands from within 5 Å. What stays behind was only relaxed, so a value is an upper bound, and can jump by several eV between members with the atom that was within reach and how well its hole heals. All the methods share those structures, so their agreement doesn't make such a jump a trend in etching. None has been checked against a measurement. RPBE, rev-vdW-DF2 and HSE06 are single points on the r²SCAN+rVV10 structures and lattice, and of those only rev-vdW-DF2 has dispersion. The cell keeps the untreated lattice, so a modified layer can be strained. Energies have no zero-point, thermal or spin–orbit terms, and none is a barrier."], "members": [{"member": "F", "note": "Bonds cut: none. It had 3 of its 3 ligands already.", "r²SCAN+rVV10": 0.54, "RPBE": 0.09, "rev-vdW-DF2": 0.48, "HSE06": 0.31}, {"member": "Cl", "note": "Bonds cut: 2 Al–N and 1 N–H. It had 2 of its 3 ligands, and took 1 from other atoms. With the rest in its lowest known form it would be 1.49 eV in r²SCAN+rVV10.", "r²SCAN+rVV10": 1.79, "RPBE": 0.63, "rev-vdW-DF2": 1.64, "HSE06": 1.27}], "agreement": {"margin": 0.03, "all methods": {"on_each_member's_sign": {"agree": 2, "disagree": 0}, "on_each_pair's_order": {"agree": 1, "disagree": 0}}, "RPBE against r²SCAN+rVV10": {"on_each_member's_sign": {"agree": 2, "disagree": 0}, "on_each_pair's_order": {"agree": 1, "disagree": 0}, "mean_difference": -0.805, "mean_absolute_difference_as_percent_of_the_mean_size": 69.1, "mean_absolute_difference_in_changes_between_members_as_percent_of_their_mean_size": 56.8}, "rev-vdW-DF2 against r²SCAN+rVV10": {"on_each_member's_sign": {"agree": 2, "disagree": 0}, "on_each_pair's_order": {"agree": 1, "disagree": 0}, "mean_difference": -0.105, "mean_absolute_difference_as_percent_of_the_mean_size": 9.0, "mean_absolute_difference_in_changes_between_members_as_percent_of_their_mean_size": 7.2}, "HSE06 against r²SCAN+rVV10": {"on_each_member's_sign": {"agree": 2, "disagree": 0}, "on_each_pair's_order": {"agree": 1, "disagree": 0}, "mean_difference": -0.375, "mean_absolute_difference_as_percent_of_the_mean_size": 32.2, "mean_absolute_difference_in_changes_between_members_as_percent_of_their_mean_size": 23.2}}}]}